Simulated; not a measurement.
{"material": "I4₁/amd ThSiO₄(100) on Fm-3m ZrO₂(111)", "family": "junctions of semiconductors and insulators", "design": {"substrate": "ZrO2 Fm-3m", "film": "ThSiO4", "fit": 1}, "method": "One abrupt interface between two stoichiometric slabs in vacuum, at 0 K, with the film strained to the substrate. Indices are on the axes of each space group's standard setting. Each crystal was relaxed beforehand in r²SCAN+rVV10 in VASP. The learned potential PET-MAD ranked its faces and endings, and with D3 chose the arrangement, and but for magnetic metals and some other magnets set the film's thinning and inner displacements and each slab's far face, which DFT holds as they are. r²SCAN+rVV10 in our DFT code (PAW, 480 eV, dipole correction) relaxed up to 6 Å on each side of the interface, and the same atoms of each slab alone, for up to three pairs of endings. The values are those of the pair with the highest work of separation less the cost of its two cuts, which is the potential's less what the bare slabs gain in DFT. Band edges are those of the unstrained bulk crystals in HSE06, plus any spin–orbit shift from r²SCAN in VASP, lined up by the atoms' potentials in each slab's middle, and followed to the interface along any field there.", "check_against_measurements": {"summary": "The valence offsets were compared with published measurements on 103 pairs, whatever face was measured, and the conduction offsets on 40, many of them derived from measured gaps. They were 0.91 and 0.93 eV off (root mean square). Half of the valence offsets were within 0.38 eV, but 19 missed by over 1 eV, and the worst by 3.9 eV. Sorted afterwards, those with a face that is said to be made neutral by a partly filled plane, or with a warning of a field, did no better than predicting no change, and those with a gap of over 6 eV were about 1.2 eV off. The work and the dipole are unchecked. About a fifth of the library was added after this comparison: most of its magnets, ordered alloys and semimetals, every crystal of over 24 atoms, and those with Pr, Nd or a noble gas.", "properties": {"valence offset": {"bar": "missed, with a mean error in a change of 0.92 eV, against a bar of 0.35 and 1.76 for predicting no change", "least_change_taken_as_resolved": "0.95 eV"}, "conduction offset": {"bar": "missed, with a mean error in a change of 0.70 eV, against a bar of 0.35 and 1.42 for predicting no change", "least_change_taken_as_resolved": "0.95 eV"}}}, "known_limit": "Our DFT code often warns that a k-mesh, which is shifted off Γ, lacks the crystal's symmetry. For 107 bulk crystals with that warning, the HSE06 gaps were within 0.1 eV of VASP's. Its effect on the slabs is untested.", "warnings": ["Nothing tests how far the two crystals would react in time, or whether this interface could be grown. Other faces, endings or oxygen contents can give very different values."], "substrate": {"formula": "ZrO2", "space_group": "Fm-3m", "lattice_lengths_A": [5.081, 5.081, 5.081], "face": "(111)", "cells_in_the_ending": 1, "outer_planes_before_relaxing": "O, Zr at 0.7 Å, O at 1.5 Å, O at 2.9 Å", "on_the_relaxed_bare_face": "each element's outermost atom lies at a depth of 0.0 Å for O and 0.8 Å for Zr", "hse06_gap_eV": 5.0, "r2scan_rvv10_gap_without_spin_orbit_coupling_eV": 3.89, "spin_orbit_coupling_included": true, "bare_ionisation_energy_eV": 7.88, "bare_electron_affinity_eV": 2.88}, "film": {"formula": "ThSiO4", "space_group": "I4_1/amd", "lattice_lengths_A": [7.125, 7.125, 6.331], "face": "(100)", "cells_in_the_ending": 1, "outer_planes_before_relaxing": "O₂, Th₂Si₂O₄ at 1.3 Å, O₂ at 2.5 Å", "on_the_relaxed_bare_face": "each element's outermost atom lies at a depth of 0.0 Å for O, 1.1 Å for Si and 1.2 Å for Th", "note": "The lattice lengths are the unstrained crystal's, and the bare levels the strained film's.", "hse06_gap_eV": 6.8, "r2scan_rvv10_gap_without_spin_orbit_coupling_eV": 5.6, "spin_orbit_coupling_included": true, "bare_ionisation_energy_eV": 8.32, "bare_electron_affinity_eV": 1.52}, "fit": "1 cell of ThSiO₄(100) on 4 of ZrO₂(111), with [001] along [1-21], in 44.7 Å² and 156 atoms; the film is strained by +0.9% and −1.7% in the plane and +0.7% along its normal", "values": {"valence_offset_eV": -0.18, "conduction_offset_eV": 1.63, "work_of_separation_J_per_m2": 1.59, "shortest_distance_across_A": 2.1, "interface_dipole_eV": 0.26, "alignment": "straddling (type I), with the lower conduction edge in ZrO₂ and the higher valence edge in ZrO₂"}, "standard_errors": {}, "definitions": {"valence_offset_eV": "The film's valence edge less the substrate's.", "conduction_offset_eV": "The film's conduction edge less the substrate's.", "work_of_separation_J_per_m2": "The energy to part the interface into two relaxed slabs, with the film still strained.", "shortest_distance_across_A": "The shortest distance between an atom of the substrate and one of the film.", "interface_dipole_eV": "How far joining raises the film's levels against the substrate's, from where a common vacuum level puts them."}, "search": ["the learned potential PET-MAD, with D3's dispersion, relaxed 32 placings, and has a work of separation of 1.62 J/m² for this one", "ZrO₂ ends, before relaxing and in one cell of its face, in O, Zr at 0.7 Å, O at 1.5 Å, O at 2.9 Å", "ThSiO₄ ends, before relaxing and in one cell of its face, in O₂, Th₂Si₂O₄ at 1.3 Å, O₂ at 2.5 Å"], "other_endings": [], "bonding": "shortest distance across 2.10 Å (O–Zr, the film's atom first); contacts within 1.17 times their covalent radii and 0.7 Å of both atoms' shortest: O–Zr 4.5 per nm² at 2.10–2.12 Å, Th–O 4.5 per nm² at 2.38–2.47 Å", "structure": {"cell_A": [[0.0, 6.223, 0.0], [-7.185, 0.0, 0.0], [0.0, 0.0, 56.0]], "symbols": "O Zr O O Zr O O Zr O O Zr O O Zr O O Zr O O Zr O O Zr O O Zr O O Zr O O Zr O O Zr O O Zr O O Zr O O Zr O O Zr O O Zr O O Zr O O Zr O O Zr O O Zr O O Zr O O Zr O O Zr O O Zr O O Zr O O Zr O O Zr O O O Th Th Si Si O O O O O O O O Th Th Si Si O O O O O O O O Th Th Si Si O O O O O O O O Th Th Si Si O O O O O O O O Th Th Si Si O O O O O O O O Th Th Si Si O O O O O O", "substrate_atoms": 84, "positions_from_the_learned_potential_A": [[-3.59, 2.07, 7.58], [-3.59, 6.21, 8.37], [-1.79, 1.04, 9.11], [-3.59, 6.22, 10.52], [-1.8, 1.03, 11.26], [-3.59, 2.07, 11.99], [-1.8, 1.04, 13.46], [-3.59, 2.07, 14.2], [-3.59, 0.0, 14.93], [-3.59, 2.07, 16.4], [-3.59, 0.0, 17.13], [-1.8, 1.04, 17.86], [-3.59, 0.0, 19.33], [-1.8, 1.04, 20.06], [-3.59, 2.07, 20.8], [-1.76, 1.07, 22.31], [-3.6, 2.08, 22.95], [-3.58, 6.19, 23.69], [-3.59, 2.06, 25.05], [-3.6, 0.22, 26.01], [-1.74, 1.17, 26.6], [-5.39, 5.19, 7.58], [-5.39, 3.1, 8.37], [-3.59, 4.15, 9.11], [-5.39, 3.11, 10.52], [-3.6, 4.15, 11.26], [-5.39, 5.18, 11.99], [-3.59, 4.15, 13.46], [-5.39, 5.19, 14.2], [-5.39, 3.11, 14.93], [-5.39, 5.19, 16.4], [-5.39, 3.11, 17.13], [-3.59, 4.15, 17.86], [-5.39, 3.11, 19.33], [-3.59, 4.15, 20.06], [-5.39, 5.19, 20.8], [-3.6, 4.13, 22.25], [-5.37, 5.2, 23.03], [-5.39, 3.18, 23.74], [-5.22, 5.14, 25.43], [-5.4, 3.09, 25.86], [-3.61, 3.33, 27.15], [-7.18, 2.07, 7.58], [-0.0, 6.21, 8.37], [-5.39, 1.04, 9.11], [-7.18, 6.22, 10.52], [-5.39, 1.03, 11.26], [-7.18, 2.07, 11.99], [-5.39, 1.04, 13.46], [0.0, 2.07, 14.2], [-0.0, 0.0, 14.93], [0.0, 2.07, 16.4], [-0.0, 0.0, 17.13], [-5.39, 1.04, 17.86], [-0.0, 0.0, 19.33], [-5.39, 1.04, 20.06], [0.0, 2.07, 20.8], [-5.43, 1.06, 22.31], [-0.0, 2.14, 22.94], [-0.01, 6.03, 23.88], [-0.01, 2.07, 25.05], [-0.01, 0.16, 26.03], [-5.46, 1.16, 26.58], [-1.79, 5.19, 7.58], [-1.8, 3.1, 8.37], [-7.18, 4.15, 9.11], [-1.8, 3.11, 10.52], [-0.0, 4.15, 11.26], [-1.8, 5.18, 11.99], [-0.0, 4.15, 13.46], [-1.8, 5.19, 14.2], [-1.8, 3.11, 14.93], [-1.8, 5.19, 16.4], [-1.8, 3.11, 17.13], [-0.0, 4.15, 17.86], [-1.8, 3.11, 19.33], [0.0, 4.15, 20.06], [-1.8, 5.19, 20.8], [-7.18, 4.13, 22.23], [-1.82, 5.2, 23.0], [-1.8, 3.2, 23.74], [-1.96, 5.14, 25.47], [-1.79, 3.09, 25.86], [-7.18, 3.75, 26.93], [-3.57, 2.85, 48.42], [-7.17, 3.56, 48.42], [-7.17, 5.43, 47.21], [-3.57, 0.97, 47.21], [-3.57, 3.99, 47.3], [-7.17, 2.41, 47.3], [-4.82, 5.06, 47.31], [-5.92, 1.34, 47.31], [-2.33, 5.06, 47.31], [-1.23, 1.34, 47.32], [-7.17, 3.38, 45.94], [-3.57, 3.02, 45.94], [-7.18, 6.04, 44.95], [-3.58, 0.36, 44.94], [-3.58, 2.44, 43.67], [-7.17, 3.96, 43.67], [-7.17, 0.86, 43.68], [-3.58, 5.54, 43.68], [-1.26, 1.88, 43.67], [-2.31, 4.52, 43.67], [-5.91, 1.88, 43.67], [-4.85, 4.52, 43.67], [-3.59, 0.34, 42.41], [-7.17, 6.06, 42.41], [-3.59, 2.95, 41.36], [-7.18, 3.45, 41.36], [-7.17, 5.54, 40.1], [-3.58, 0.87, 40.09], [-3.58, 3.98, 40.09], [-7.18, 2.42, 40.09], [-4.85, 5.01, 40.09], [-5.91, 1.4, 40.09], [-2.32, 5.01, 40.1], [-1.26, 1.39, 40.1], [-7.18, 3.45, 38.83], [-3.58, 2.95, 38.83], [-7.18, 6.06, 37.78], [-3.58, 0.34, 37.78], [-3.58, 2.43, 36.51], [-7.17, 3.98, 36.51], [-7.17, 0.87, 36.51], [-3.58, 5.54, 36.51], [-1.26, 1.89, 36.5], [-2.32, 4.51, 36.51], [-5.91, 1.9, 36.51], [-4.85, 4.5, 36.51], [-3.59, 0.34, 35.24], [-7.17, 6.06, 35.24], [-3.59, 2.95, 34.19], [-7.18, 3.45, 34.19], [-7.18, 5.53, 32.92], [-3.58, 0.87, 32.91], [-3.59, 3.97, 32.9], [-7.18, 2.42, 32.92], [-4.85, 5.0, 32.91], [-5.91, 1.39, 32.94], [-2.32, 5.0, 32.92], [-1.26, 1.39, 32.94], [-7.18, 3.46, 31.67], [-3.58, 2.92, 31.65], [-7.18, 6.1, 30.66], [-3.58, 0.34, 30.64], [-3.59, 2.39, 29.28], [-7.18, 4.02, 29.36], [-7.18, 0.91, 29.41], [-3.59, 5.46, 29.44], [-1.26, 1.94, 29.4], [-2.31, 4.46, 29.49], [-5.92, 1.94, 29.4], [-4.87, 4.46, 29.51], [-3.6, 0.17, 28.12], [-7.18, 6.09, 28.16]], "relaxed_positions_A": [[-3.59, 2.07, 7.58], [-3.59, 6.21, 8.37], [-1.79, 1.04, 9.11], [-3.59, 6.22, 10.52], [-1.8, 1.03, 11.26], [-3.59, 2.07, 11.99], [-1.8, 1.04, 13.46], [-3.59, 2.07, 14.2], [-3.59, 0.0, 14.93], [-3.59, 2.07, 16.4], [-3.59, 0.0, 17.13], [-1.8, 1.04, 17.86], [-3.59, 0.0, 19.33], [-1.8, 1.04, 20.06], [-3.59, 2.07, 20.8], [-1.76, 1.06, 22.3], [-3.6, 2.08, 22.96], [-3.59, 6.2, 23.68], [-3.59, 2.06, 25.05], [-3.6, 0.22, 26.02], [-1.74, 1.16, 26.59], [-5.39, 5.19, 7.58], [-5.39, 3.1, 8.37], [-3.59, 4.15, 9.11], [-5.39, 3.11, 10.52], [-3.6, 4.15, 11.26], [-5.39, 5.18, 11.99], [-3.59, 4.15, 13.46], [-5.39, 5.19, 14.2], [-5.39, 3.11, 14.93], [-5.39, 5.19, 16.4], [-5.39, 3.11, 17.13], [-3.59, 4.15, 17.86], [-5.39, 3.11, 19.33], [-3.59, 4.15, 20.06], [-5.39, 5.19, 20.8], [-3.6, 4.12, 22.24], [-5.37, 5.2, 23.05], [-5.39, 3.18, 23.74], [-5.22, 5.14, 25.4], [-5.4, 3.09, 25.88], [-3.6, 3.34, 27.13], [-7.18, 2.07, 7.58], [-0.0, 6.21, 8.37], [-5.39, 1.04, 9.11], [-7.18, 6.22, 10.52], [-5.39, 1.03, 11.26], [-7.18, 2.07, 11.99], [-5.39, 1.04, 13.46], [0.0, 2.07, 14.2], [0.0, 0.0, 14.93], [0.0, 2.07, 16.4], [0.0, 0.0, 17.13], [-5.39, 1.04, 17.86], [0.0, 0.0, 19.33], [-5.39, 1.04, 20.06], [0.0, 2.07, 20.8], [-5.43, 1.06, 22.3], [-0.0, 2.13, 22.97], [-0.0, 6.04, 23.86], [-0.01, 2.07, 25.06], [-0.01, 0.15, 26.06], [-5.45, 1.15, 26.57], [-1.79, 5.19, 7.58], [-1.8, 3.1, 8.37], [-7.18, 4.15, 9.11], [-1.8, 3.11, 10.52], [-0.0, 4.15, 11.26], [-1.8, 5.18, 11.99], [0.0, 4.15, 13.46], [-1.8, 5.19, 14.2], [-1.8, 3.11, 14.93], [-1.8, 5.19, 16.4], [-1.8, 3.11, 17.13], [0.0, 4.15, 17.86], [-1.8, 3.11, 19.33], [0.0, 4.15, 20.06], [-1.8, 5.19, 20.8], [-7.18, 4.12, 22.23], [-1.81, 5.2, 23.03], [-1.8, 3.19, 23.74], [-1.96, 5.14, 25.42], [-1.79, 3.09, 25.87], [-7.18, 3.8, 26.92], [-3.57, 2.87, 48.45], [-7.17, 3.58, 48.45], [-7.17, 5.46, 47.24], [-3.57, 0.99, 47.24], [-3.57, 4.01, 47.33], [-7.17, 2.44, 47.33], [-4.82, 5.09, 47.34], [-5.92, 1.37, 47.34], [-2.33, 5.09, 47.34], [-1.23, 1.37, 47.35], [-7.17, 3.41, 45.97], [-3.57, 3.04, 45.97], [-7.18, 6.06, 44.98], [-3.58, 0.39, 44.97], [-3.58, 2.47, 43.7], [-7.17, 3.99, 43.7], [-7.17, 0.88, 43.71], [-3.58, 5.57, 43.71], [-1.26, 1.91, 43.7], [-2.31, 4.54, 43.7], [-5.91, 1.91, 43.7], [-4.85, 4.54, 43.7], [-3.59, 0.36, 42.44], [-7.17, 6.09, 42.44], [-3.59, 2.98, 41.39], [-7.18, 3.48, 41.39], [-7.17, 5.56, 40.12], [-3.58, 0.89, 40.12], [-3.58, 4.0, 40.12], [-7.18, 2.45, 40.12], [-4.85, 5.03, 40.12], [-5.91, 1.42, 40.12], [-2.32, 5.04, 40.13], [-1.26, 1.42, 40.13], [-7.18, 3.48, 38.86], [-3.58, 2.97, 38.86], [-7.18, 6.09, 37.81], [-3.58, 0.36, 37.81], [-3.58, 2.45, 36.54], [-7.18, 4.0, 36.54], [-7.17, 0.89, 36.54], [-3.58, 5.56, 36.54], [-1.26, 1.92, 36.53], [-2.32, 4.54, 36.54], [-5.91, 1.92, 36.54], [-4.85, 4.53, 36.54], [-3.59, 0.36, 35.27], [-7.17, 6.09, 35.27], [-3.59, 2.98, 34.22], [-7.18, 3.48, 34.22], [-7.18, 5.56, 32.97], [-3.59, 0.89, 32.95], [-3.59, 3.99, 32.93], [-7.18, 2.45, 32.95], [-4.85, 5.03, 32.94], [-5.91, 1.42, 32.95], [-2.32, 5.03, 32.94], [-1.26, 1.42, 32.96], [-7.18, 3.48, 31.69], [-3.59, 2.95, 31.68], [-7.18, 6.12, 30.66], [-3.59, 0.37, 30.63], [-3.59, 2.4, 29.32], [-7.18, 4.06, 29.38], [-7.18, 0.94, 29.42], [-3.59, 5.48, 29.45], [-1.26, 1.97, 29.39], [-2.31, 4.48, 29.48], [-5.92, 1.97, 29.38], [-4.87, 4.47, 29.49], [-3.6, 0.17, 28.11], [-7.18, 6.13, 28.17]], "largest_force_eV_per_A": 0.05}, "run_times": ["structure search with the learned potential PET-MAD and D3 (156 atoms): 439 s on 16 vCPUs (AMD EPYC).", "r²SCAN+rVV10 potentials and edges of a bulk crystal in our DFT code, 2 runs (3 to 12 atoms): 3 to 6 s each on 16 vCPUs (AMD EPYC).", "HSE06 band edges of a bulk crystal in our DFT code, 2 runs (3 to 12 atoms): 7 to 11 s each on 16 vCPUs (AMD EPYC, Intel Xeon).", "r²SCAN+rVV10 relaxation of a slab in our DFT code, 3 runs (72 to 156 atoms): 72 to 605 s each on 16 vCPUs (AMD EPYC).", "r²SCAN+rVV10 single point of a slab in our DFT code, 3 runs (72 to 156 atoms): 30 to 362 s each on 16 vCPUs (AMD EPYC, Intel Xeon)."]}